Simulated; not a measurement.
{"formula": "Fr2NbNiS4", "space_group": "Fddd", "property": "Bader charges", "method": {"name": "r²SCAN+rVV10, with Bader's analysis of the density", "program": "our DFT code", "known_error": "In our tests on over 100 crystals, our DFT code's and VASP's mean charges of an element differed by 0.01 e in the median, and by about 0.3 e at most, in perchlorates, where our DFT code's match a calculation with all the electrons."}, "notes": ["A Bader charge is not an oxidation state: in a salt it's usually smaller, and in an alloy it also counts how the atoms share the space.", "Our own script averages the atoms' charges, and gives any maximum of the density on a bond between two like atoms of a non-metal or metalloid to those atoms.", "The values leave out spin–orbit coupling.", "The remaining notes are on the crystal's structure and ground state.", "Nearly all the compounds of Fr from which the hull is built are copies of like elements' compounds, so a missing competing phase is likelier than usual.", "r²SCAN's large moments can open a gap in a chalcogenide or pnictide of Fe, Co or Ni that is really a metal, as FeSe is, though a real gap may also be over twice as wide.", "r²SCAN+rVV10 can choose the wrong magnetic order, or give one to a crystal that really has none."], "values": {"mean_charges_e": {"Fr": 0.83, "Ni": 0.52, "Nb": 1.8, "S": -1.0}, "mean_basin_volumes_Å3": {"Fr": 42.6, "Ni": 13.3, "Nb": 14.2, "S": 33.6}}, "structure": {"origin_choice": 2, "cell": {"a": 5.595, "b": 14.07, "c": 25.195}, "sites": [["Fr", "16g", 0.125, 0.125, 0.4486], ["Ni", "8a", 0.125, 0.125, 0.125], ["Nb", "8b", 0.125, 0.125, 0.625], ["S", "32h", 0.1221, 0.286, 0.3233]], "relaxed_in": "r²SCAN+rVV10", "starting_structure": "a guess, made by putting other elements into another crystal's structure, with its cell estimated from like compounds, by learned potentials and a fit to DFT's volumes"}, "ground_state": {"method": "r²SCAN+rVV10", "program": "our DFT code", "energy_above_hull_meV_per_atom": 7, "magnetic_order": "antiferromagnetic"}, "run_times": {"this_property": ["Our DFT code, r²SCAN+rVV10 single point with Bader charges (32 atoms, 60 k-points, spin-polarised): 2.0 min on 16 vCPUs (AMD EPYC)."]}}